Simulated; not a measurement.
{"formula": "Na2HAsO4", "space_group": "P2_1", "property": "band gap", "method": {"name": "HSE06, without phonons or spin–orbit coupling, but for the values that name the coupling", "program": "dft", "known_error": "In our tests on crystals other than halides to which it gave 4 to 6 eV, HSE06 missed 14 measured band gaps by 0.4 eV on average, nearly always too narrow, and 28 edges of absorption by as much, either way."}, "notes": ["Coordinates of k are in the reciprocal axes of the conventional cell."], "values": {"band_gap_eV": 5.66, "gap_type": "indirect", "valence_top_at": "zone-boundary point k = (0.5, 0, 0)", "conduction_bottom_at": "Γ", "least_direct_gap_eV": 5.79, "least_direct_gap_at": "Γ", "band_gap_with_spin_orbit_eV": 5.66}, "structure": {"cell": {"a": 5.565, "b": 6.975, "c": 5.636, "beta": 115.21}, "sites": [["Na", "2a", 0.0028, 0, 0.4918], ["Na", "2a", 0.384, 0.2512, 0.2894], ["H", "2a", 0.0382, 0.5191, 0.0374], ["As", "2a", 0.3437, 0.7633, 0.1156], ["O", "2a", 0.2048, 0.9517, 0.1987], ["O", "2a", 0.2072, 0.5588, 0.1987], ["O", "2a", 0.2487, 0.7534, 0.792], ["O", "2a", 0.3324, 0.2511, 0.6916]], "relaxed_in": "r²SCAN", "starting_structure": "a guess, made by putting other elements into another crystal's structure, and relaxing or resizing it with learned potentials"}, "ground_state": {"method": "r²SCAN", "program": "dft", "energy_above_hull_meV_per_atom": 0, "band_gap_eV": 4.47, "magnetic_order": "none"}, "notes_on_the_results": {"notes": ["Spin–orbit coupling doesn't change the gap in r²SCAN on this structure, and so is taken not to change HSE06's."]}, "run_times": {"this_property": ["HSE06 single point with band energies (16 atoms, 36 k-points, bands at 7 k-points): 10 s on 16 vCPUs (AMD EPYC).", "r²SCAN+SOC single point with band energies (16 atoms, 48 k-points, with a search for the band edges over many further k-points): 44 s on 16 vCPUs (Intel Xeon).", "Together these used 14 vCPU-minutes.", "Of these, the runs added for a study of the band edges with spin–orbit coupling (methods run: r²SCAN+SOC) used 12 vCPU-minutes.", "A calculation may also rest on runs that weren't added for it."]}}